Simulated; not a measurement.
{"series": "Wet etching by HF with H₃O⁺, with 3 further water molecules: Si(SiH₃)–SiH₃, with H or OH on the centre", "what_changes": "the number of OH groups on the centre", "about": "These values are gathered from the members' own records, and the series may have further members that aren't given here. A pair of members is compared in the methods that have both. The methods disagree on it if two put it in opposite orders, each by more than any stated margin, and it's otherwise too close to tell if one is within that margin. Signs are counted likewise. A percentage is null where the mean size is within the margin. Agreement between methods doesn't show that they're right.", "quantities": [{"quantity": "the free-energy barrier at 25 °C, in kJ/mol, as the largest rise from the separate reactants, their complex or an intermediate", "methods_and_checks": ["Each cluster is a free molecule, whose name gives the bond that breaks after a dash, or as atoms 1 and 2 of its SMILES, and one step's rate isn't a film's etch rate. The functionals' values are def2-TZVPD single points by PySCF 2.15.1, in SMD water unless another continuum is named, on B3LYP-D4's structures, which a learned potential proposed, and with B3LYP-D4's vibrations. Any CCSD(T) is Psi4 1.11's DLPNO, with MP2's correction to the basis limit and ωB97M-V's solvation. The separate reactants are the cluster alone, and the etchant with its waters, each at 1 mol/L but for water, which is pure. Every method's barrier is along the path whose top is the lowest found by ωB97M-V, though it may start from a minimum beside that path, and every method's highest free energy is on that same path, which needn't be the lowest by the other methods. These calculations missed their check against measurements. ωB97M-V's barriers are 13 kJ/mol (17%) off on average for molecules in water, and order 49 of 53 clearly different pairs rightly, but its differences are about as far off as the measured ones are large. Against films' etch rates it's 27 kJ/mol (30%) off for Si, Ge and their compounds, and 44 (54%) too low for metals' oxides. It orders only 24 of 35 clear pairs of films rightly, and wrongly makes nitride faster than silica in dilute HF, and Ge slower than Si in H₂O₂.", "The etchant's parts start together, and the cost of bringing them together from a dilute bath is left out."], "members": [{"member": "SiH₂(SiH₃)–SiH₃", "note": "Direct. Its zero leaves out the coming together of HF and H₃O⁺ from a dilute bath, whose free energy is +21 kJ/mol by ωB97M-V at 1 mol/L, from three waters round each.", "ωB97M-V": 137.2, "PBE0-D3(BJ)": 140.4, "r²SCAN-D4": 138.8, "LC-ωPBE-D3(BJ)": 150.4, "CCSD(T)": 150.9, "ωB97M-V in C-PCM": 159.1}, {"member": "SiH(SiH₃)(OH)–SiH₃", "note": "Associative. Its zero leaves out the coming together of HF and H₃O⁺ from a dilute bath, whose free energy is +21 kJ/mol by ωB97M-V at 1 mol/L, from three waters round each.", "ωB97M-V": 108.2, "PBE0-D3(BJ)": 111.3, "r²SCAN-D4": 110.8, "LC-ωPBE-D3(BJ)": 122.5, "CCSD(T)": 122.6, "ωB97M-V in C-PCM": 132.3}, {"member": "Si(SiH₃)(OH)₂–SiH₃", "note": "Associative. Its zero leaves out the coming together of HF and H₃O⁺ from a dilute bath, whose free energy is +21 kJ/mol by ωB97M-V at 1 mol/L, from three waters round each.", "ωB97M-V": 87.6, "PBE0-D3(BJ)": 95.4, "r²SCAN-D4": 91.8, "LC-ωPBE-D3(BJ)": 111.2, "ωB97M-V in C-PCM": 113.0}], "agreement": {"margin": 4.0, "all methods": {"on_each_member's_sign": {"agree": 3, "disagree": 0}, "on_each_pair's_order": {"agree": 3, "disagree": 0}}, "PBE0-D3(BJ) against ωB97M-V": {"on_each_member's_sign": {"agree": 3, "disagree": 0}, "on_each_pair's_order": {"agree": 3, "disagree": 0}, "mean_difference": 4.7, "mean_absolute_difference_as_percent_of_the_mean_size": 4.2, "mean_absolute_difference_in_changes_between_members_as_percent_of_their_mean_size": 9.5}, "r²SCAN-D4 against ωB97M-V": {"on_each_member's_sign": {"agree": 3, "disagree": 0}, "on_each_pair's_order": {"agree": 3, "disagree": 0}, "mean_difference": 2.8, "mean_absolute_difference_as_percent_of_the_mean_size": 2.5, "mean_absolute_difference_in_changes_between_members_as_percent_of_their_mean_size": 5.2}, "LC-ωPBE-D3(BJ) against ωB97M-V": {"on_each_member's_sign": {"agree": 3, "disagree": 0}, "on_each_pair's_order": {"agree": 3, "disagree": 0}, "mean_difference": 17.0, "mean_absolute_difference_as_percent_of_the_mean_size": 15.3, "mean_absolute_difference_in_changes_between_members_as_percent_of_their_mean_size": 21.0}, "ωB97M-V in C-PCM against ωB97M-V": {"on_each_member's_sign": {"agree": 3, "disagree": 0}, "on_each_pair's_order": {"agree": 3, "disagree": 0}, "mean_difference": 23.8, "mean_absolute_difference_as_percent_of_the_mean_size": 21.4, "mean_absolute_difference_in_changes_between_members_as_percent_of_their_mean_size": 7.1}, "CCSD(T) against ωB97M-V": {"on_each_member's_sign": {"agree": 2, "disagree": 0}, "on_each_pair's_order": {"agree": 1, "disagree": 0}, "mean_difference": 14.1, "mean_absolute_difference_as_percent_of_the_mean_size": 11.5, "mean_absolute_difference_in_changes_between_members_as_percent_of_their_mean_size": 2.4}}}, {"quantity": "the path's highest free energy above the separate reactants at 25 °C, in kJ/mol", "methods_and_checks": ["Each cluster is a free molecule, whose name gives the bond that breaks after a dash, or as atoms 1 and 2 of its SMILES, and one step's rate isn't a film's etch rate. The functionals' values are def2-TZVPD single points by PySCF 2.15.1, in SMD water unless another continuum is named, on B3LYP-D4's structures, which a learned potential proposed, and with B3LYP-D4's vibrations. Any CCSD(T) is Psi4 1.11's DLPNO, with MP2's correction to the basis limit and ωB97M-V's solvation. The separate reactants are the cluster alone, and the etchant with its waters, each at 1 mol/L but for water, which is pure. Every method's barrier is along the path whose top is the lowest found by ωB97M-V, though it may start from a minimum beside that path, and every method's highest free energy is on that same path, which needn't be the lowest by the other methods. These calculations missed their check against measurements. ωB97M-V's barriers are 13 kJ/mol (17%) off on average for molecules in water, and order 49 of 53 clearly different pairs rightly, but its differences are about as far off as the measured ones are large. Against films' etch rates it's 27 kJ/mol (30%) off for Si, Ge and their compounds, and 44 (54%) too low for metals' oxides. It orders only 24 of 35 clear pairs of films rightly, and wrongly makes nitride faster than silica in dilute HF, and Ge slower than Si in H₂O₂.", "The etchant's parts start together, and the cost of bringing them together from a dilute bath is left out."], "members": [{"member": "SiH₂(SiH₃)–SiH₃", "ωB97M-V": 137.2, "PBE0-D3(BJ)": 140.4, "r²SCAN-D4": 138.8, "LC-ωPBE-D3(BJ)": 150.4, "CCSD(T)": 150.9, "ωB97M-V in C-PCM": 159.1}, {"member": "SiH(SiH₃)(OH)–SiH₃", "ωB97M-V": 108.2, "PBE0-D3(BJ)": 111.3, "r²SCAN-D4": 110.8, "LC-ωPBE-D3(BJ)": 122.5, "CCSD(T)": 122.6, "ωB97M-V in C-PCM": 132.3}, {"member": "Si(SiH₃)(OH)₂–SiH₃", "ωB97M-V": 87.6, "PBE0-D3(BJ)": 95.4, "r²SCAN-D4": 91.8, "LC-ωPBE-D3(BJ)": 111.2, "ωB97M-V in C-PCM": 113.0}], "agreement": {"margin": 4.0, "all methods": {"on_each_member's_sign": {"agree": 3, "disagree": 0}, "on_each_pair's_order": {"agree": 3, "disagree": 0}}, "PBE0-D3(BJ) against ωB97M-V": {"on_each_member's_sign": {"agree": 3, "disagree": 0}, "on_each_pair's_order": {"agree": 3, "disagree": 0}, "mean_difference": 4.7, "mean_absolute_difference_as_percent_of_the_mean_size": 4.2, "mean_absolute_difference_in_changes_between_members_as_percent_of_their_mean_size": 9.5}, "r²SCAN-D4 against ωB97M-V": {"on_each_member's_sign": {"agree": 3, "disagree": 0}, "on_each_pair's_order": {"agree": 3, "disagree": 0}, "mean_difference": 2.8, "mean_absolute_difference_as_percent_of_the_mean_size": 2.5, "mean_absolute_difference_in_changes_between_members_as_percent_of_their_mean_size": 5.2}, "LC-ωPBE-D3(BJ) against ωB97M-V": {"on_each_member's_sign": {"agree": 3, "disagree": 0}, "on_each_pair's_order": {"agree": 3, "disagree": 0}, "mean_difference": 17.0, "mean_absolute_difference_as_percent_of_the_mean_size": 15.3, "mean_absolute_difference_in_changes_between_members_as_percent_of_their_mean_size": 21.0}, "ωB97M-V in C-PCM against ωB97M-V": {"on_each_member's_sign": {"agree": 3, "disagree": 0}, "on_each_pair's_order": {"agree": 3, "disagree": 0}, "mean_difference": 23.8, "mean_absolute_difference_as_percent_of_the_mean_size": 21.4, "mean_absolute_difference_in_changes_between_members_as_percent_of_their_mean_size": 7.1}, "CCSD(T) against ωB97M-V": {"on_each_member's_sign": {"agree": 2, "disagree": 0}, "on_each_pair's_order": {"agree": 1, "disagree": 0}, "mean_difference": 14.1, "mean_absolute_difference_as_percent_of_the_mean_size": 11.5, "mean_absolute_difference_in_changes_between_members_as_percent_of_their_mean_size": 2.4}}}]}